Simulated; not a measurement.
{"property": "nucleation of a metal on a surface: a small cluster, flat against heaped", "metal": "Pd", "atoms": 5, "substrate": "monolayer 1T-SnS₂", "series": ["Pd clusters on monolayer 1T-SnS₂, by the number of atoms", "Clusters of 5 atoms on monolayer 1T-SnS₂, by the metal", "Clusters of 5 Pd atoms, by the substrate"], "slab": "It's one free-standing layer. Its cell has 48 atoms.", "method": "Plane-wave PAW DFT, with a dipole correction, a 2×2 k-mesh and 0.03 eV of Gaussian smearing, from which the energies are extrapolated to none. r²SCAN+rVV10 (cutoff 450 eV) chose the structures. PBEsol (420 eV) and rev-vdW-DF2 (420 eV) relaxed those again wherever they give a value, with no wider search. Each of these has its own lattice constant. In the DFT code each final energy had a search for lower electronic states with collinear spins, which doesn't try every magnetic order. There is no spin–orbit, zero-point or thermal term, and no vibrations were calculated. The free atom is in each method's lowest state, which needn't be the real atom's.", "search": "The learned potentials PET-MAD-S v1.6.0 and PET-OMat-S v1.0.0 (with D3) and a third one relaxed 510 random, grown and altered starts, and any that split or came within 4.3 Å of its periodic image was dropped. r²SCAN+rVV10 at 450 eV on a 1×1 k-mesh shifted off Γ began to relax 24 of their low structures, and went on with 9, of which 3 had the full settings. A potential also chose some of the relaxations' steps, but every structure here ends on DFT's own forces (at most 0.06 eV/Å, or 0.08 in the other relaxed methods).", "definitions": "A cluster is heaped if an atom sits on top of others, or stands over 1.2 Å above one and clearly further from the slab, so an upright one counts. Any other is called flat, and can be tilted, puckered or even three-dimensional. Either may be a saddle. One under which a bond of the slab has parted counts apart, as reacted. Reactions, alloying and defects weren't searched for. But for their difference, the energies are of the lower of flat and heaped, and a positive binding is a gain.", "known_errors": "This method missed our own marks against measurements. In r²SCAN+rVV10, dimers' binding on metals had a median error of 47% (0.09 eV; always guessing the measured median gives 34%), too strong in 6 of 14, with the right sign in 10 of 11 changes over 0.1 eV. Lone atoms' binding, nearly all on metals, had a median error of 26% (0.53 eV; always guessing the measured median gives 15%), too strong in 21 of 26, with the right sign in 48 of 62 changes over 0.1 eV. Whether the flat cluster of six is the lower gave the observed wetting in 50 of 59 pairs, and wrongly said 'wets' in 9 and 'does not wet' in 0, while guessing that metals alone are wetted gets 50. No nitride, silica or passivated face was among these. A search of twice the effort from another seed, on 25 random pairs of this sort, ended over 0.1 eV lower for 8 of 129 structures and as much higher for 1 (by at most 1.2 eV, or 11% of that one's binding against free atoms). It found 6 forms that the first hadn't, and missed 3. With a denser mesh (and a metal one layer thicker) or a wider sheet, the binding per atom of 12 clusters of four against free atoms moved by at most 0.09 eV (2%). Heaped less flat moved by at most 0.11 eV (10% of its mean size), but for one case whose new search missed the lowest heap, by 2.0 eV.", "doubts": ["Bulk Pd is magnetic in r²SCAN+rVV10, which the real metal isn't.", "Some of these results are doubtful; see the notes after them."], "note": "Its flat form's atoms differ in height by 1.1 Å, so that form isn't a level layer.", "energies_eV": {"heaped less flat, for the whole cluster (positive if flat is lower)": {"r²SCAN+rVV10": 0.77}, "binding per atom, against lone adatoms": {"r²SCAN+rVV10": -0.24, "PBEsol": -0.26, "rev-vdW-DF2": -0.23}, "binding of the last atom, against a lone adatom": {"r²SCAN+rVV10": -0.12, "PBEsol": -0.19}, "energy per atom over the bulk metal": {"r²SCAN+rVV10": 1.09, "PBEsol": 0.83, "rev-vdW-DF2": 0.84}, "binding per atom, against free atoms": {"r²SCAN+rVV10": 3.35, "PBEsol": 3.62, "rev-vdW-DF2": 3.18}, "binding against two clusters, of 3 and 2 atoms": {"r²SCAN+rVV10": 0.33, "PBEsol": 0.2, "rev-vdW-DF2": 0.35}}, "agreement_on_the_sign": {"binding per atom, against lone adatoms": "all 3 methods agree"}, "changes_of_form": ["In PBEsol the heaped cluster reacted with the surface.", "In rev-vdW-DF2 the heaped cluster reacted with the surface."], "reacted_over_the_lowest_intact_in_r²SCAN+rVV10_eV": -1.72, "structures_in_r²SCAN+rVV10": {"surface_cell_ang": [[14.62, 0.0], [7.31, 12.66]], "flat": {"shape": "three-dimensional", "raised_atoms": 0, "distances_between_neighbours_ang": [2.81, 2.83, 2.86, 2.88, 2.92, 2.95], "each_atom's_nearest_in_the_slab_ang": ["S 2.34, S 2.48, S 2.50", "S 2.34, S 2.41, S 2.49", "S 2.32, S 2.32", "S 2.34, S 2.34, S 2.36, Sn 2.48", "S 2.29, S 2.50, S 2.51"], "heights_over_the_clean_slab's_highest_atom_but_H_ang": [1.19, 1.2, 1.44, 0.32, 1.2], "largest_move_of_a_slab_atom_but_H_ang": 0.69, "bader_charge_e": 0.71, "atoms'_Hirshfeld_moments_muB": [0.0, 0.0, 0.0, 0.0, 0.0], "moment_of_the_cell_muB": 0.0, "highest_filled_and_lowest_empty_level_on_the_mesh_from_the_vacuum_eV": [-5.1, -4.79], "binding_within_the_cluster_lifted_off_and_frozen_eV": 6.37, "binding_of_that_frozen_cluster_to_the_slab_eV": 10.37, "distance_to_its_periodic_image_ang": 8.1, "atoms_from_its_middle_ang": ["Pd -1.83 -0.81 0.12", "Pd 1.12 -0.89 0.13", "Pd -0.36 1.57 0.37", "Pd 1.42 3.47 -0.75", "Pd -0.36 -3.34 0.13"], "nearest_slab_atoms_ang": ["S -0.38 -1.71 -1.48", "S -2.11 1.33 -1.13", "S 1.39 1.16 -1.11", "S -0.57 4.71 -0.74", "S 3.44 4.69 -0.90", "Sn 1.48 3.58 -3.23", "S -3.82 -1.65 -1.09", "S 3.12 -1.73 -1.10", "S 1.34 -4.69 -1.11", "S -2.07 -4.69 -1.10"]}, "heaped": {"shape": "three-dimensional", "raised_atoms": 1, "distances_between_neighbours_ang": [2.75, 2.79, 2.8, 2.84, 2.88, 3.07], "each_atom's_nearest_in_the_slab_ang": ["S 2.33, S 2.37", "S 2.32, S 2.37, S 2.51", "S 2.36, S 2.38, S 2.50", "S 2.32, S 2.35, S 2.35, Sn 2.48", "S 2.19"], "heights_over_the_clean_slab's_highest_atom_but_H_ang": [1.45, 1.26, 1.25, 0.21, 2.35], "largest_move_of_a_slab_atom_but_H_ang": 0.81, "bader_charge_e": 0.61, "atoms'_Hirshfeld_moments_muB": [0.0, 0.0, 0.0, 0.0, 0.0], "moment_of_the_cell_muB": 0.0, "highest_filled_and_lowest_empty_level_on_the_mesh_from_the_vacuum_eV": [-4.89, -4.63], "binding_within_the_cluster_lifted_off_and_frozen_eV": 6.64, "binding_of_that_frozen_cluster_to_the_slab_eV": 9.34, "distance_to_its_periodic_image_ang": 9.5, "atoms_from_its_middle_ang": ["Pd -0.27 0.33 0.15", "Pd 2.59 0.17 -0.04", "Pd 1.01 2.80 -0.06", "Pd -0.91 -2.15 -1.09", "Pd -2.41 -1.14 1.04"], "nearest_slab_atoms_ang": ["S -2.95 -0.98 -1.08", "S 1.04 -0.93 -1.38", "S -0.79 2.00 -1.39", "S -0.92 -4.50 -1.16", "S 2.71 2.03 -1.51", "Sn -0.91 -2.19 -3.58", "S 0.92 5.00 -1.24", "S 4.46 -1.01 -1.25"]}, "reacted": {"shape": "three-dimensional", "distances_between_neighbours_ang": [2.64, 2.68, 2.74, 2.82, 2.82, 2.82], "each_atom's_nearest_in_the_slab_ang": ["S 2.25, S 2.35", "S 2.50, Sn 2.54, Sn 2.61, Sn 2.67", "S 2.30, S 2.31, S 2.36, Sn 2.60", "S 2.31, S 2.32", "S 2.33, S 2.34, S 2.37, Sn 2.60"], "heights_over_the_clean_slab's_highest_atom_but_H_ang": [-0.04, -0.42, 0.68, 1.7, 0.63], "slab_bonds_parted": {"S–Sn": 5}, "largest_move_of_a_slab_atom_but_H_ang": 1.91, "bader_charge_e": 0.16, "atoms'_Hirshfeld_moments_muB": [0.0, 0.0, 0.0, 0.0, 0.0], "moment_of_the_cell_muB": 0.0, "highest_filled_and_lowest_empty_level_on_the_mesh_from_the_vacuum_eV": [-5.78, -5.24], "distance_to_its_periodic_image_ang": 9.6, "atoms_from_its_middle_ang": ["Pd -2.33 -1.38 -0.55", "Pd -0.16 0.38 -0.93", "Pd 2.23 -0.61 0.17", "Pd -0.11 -1.25 1.19", "Pd 0.37 2.85 0.12"], "nearest_slab_atoms_ang": ["S -1.09 -3.10 0.20", "S 2.37 -2.85 -0.35", "S 0.85 0.85 1.30", "S 2.40 3.94 -0.23", "S -1.67 3.73 -0.61", "S -3.55 0.62 -0.65", "S 4.19 0.63 -0.29", "Sn -1.49 -0.49 -2.92", "Sn 1.90 -0.45 -2.40", "Sn 0.15 2.50 -2.44", "Sn -3.34 -3.58 -1.91", "S -5.21 -2.50 -0.58"]}}, "lone_adatom": {"binding_against_the_free_atom_eV": {"r²SCAN+rVV10": 3.59, "PBEsol": 3.88, "rev-vdW-DF2": 3.41}, "in_r²SCAN+rVV10": {"each_atom's_nearest_in_the_slab_ang": ["S 2.33, S 2.33, S 2.33, Sn 2.45"], "heights_over_the_clean_slab's_highest_atom_but_H_ang": [0.22], "largest_move_of_a_slab_atom_but_H_ang": 0.77, "bader_charge_e": 0.08, "atoms'_Hirshfeld_moments_muB": [0.0], "moment_of_the_cell_muB": 0.0, "highest_filled_and_lowest_empty_level_on_the_mesh_from_the_vacuum_eV": [-6.09, -5.14]}}, "free_atom's_unpaired_electrons": {"r²SCAN+rVV10": 0.0, "PBEsol": 0.0, "rev-vdW-DF2": 0.0, "HSE06+D3(BJ)": 0.0}, "bulk_metal_cohesive_energy_eV": {"r²SCAN+rVV10": 4.44, "PBEsol": 4.44, "rev-vdW-DF2": 4.02}, "clean_slab_in_r²SCAN+rVV10": {"band_edges_from_the_vacuum_on_a_3x3_mesh_through_Gamma_eV": [-7.12, -5.16]}, "other_runs": "Those of the lone adatom, the clean slab and the other references are in this pair's record of two atoms, and each smaller cluster's in its own.", "notes_on_the_results": {"doubts": ["With 2, 3, 4 and 5 Pd a reacted structure lies lower in r²SCAN+rVV10, so the intact ones that the energies use are only metastable."]}, "run_times": ["relaxations with a learned potential, and not DFT, 5 runs (53 atoms): 1 to 22 s each on one shared H100.", "search for a cluster's structures on the learned potential PET-MAD-S v1.6.0 (53 atoms): 286 s on 8 vCPUs (Intel Xeon).", "search for a cluster's structures on the learned potential PET-OMat-S v1.0.0 (53 atoms): 295 s on 8 vCPUs (AMD EPYC).", "r²SCAN+rVV10 points of a first look at a cluster, in the DFT code, 10 runs (53 atoms): 11 to 20 s each on one H100.", "r²SCAN+rVV10 points of a first look at a cluster (first steps chosen on PET-MAD-S v1.6.0, corrected to them), in the DFT code, 9 runs (53 atoms): 19 to 31 s each on one H100.", "r²SCAN+rVV10 points of a first look at a cluster (first steps chosen on PET-OMat-S v1.0.0, corrected to them), in the DFT code, 5 runs (53 atoms): 17 to 24 s each on one H100.", "r²SCAN+rVV10 points that relax a cluster (first steps chosen on PET-MAD-S v1.6.0, corrected to them), in the DFT code, 6 runs (53 atoms): 15 to 31 s each on one H100.", "r²SCAN+rVV10 points that relax a cluster, in the DFT code, 2 runs (53 atoms): 9 s each on one H100.", "r²SCAN+rVV10 points that relax a cluster (first steps chosen on PET-OMat-S v1.0.0, corrected to them), in the DFT code (53 atoms): 47 s on one H100.", "r²SCAN+rVV10 points that relax a cluster, with the search for lower states (first steps chosen on PET-MAD-S v1.6.0, corrected to them), in the DFT code, 2 runs (53 atoms): 30 to 37 s each on one H100.", "r²SCAN+rVV10 points that relax a cluster, with the search for lower states (first steps chosen on PET-OMat-S v1.0.0, corrected to them), in the DFT code (53 atoms): 27 s on one H100.", "PBEsol points that relax a cluster, with the search for lower states (first steps chosen on PET-MAD-S v1.6.0, corrected to them), in the DFT code, 2 runs (53 atoms): 22 s each on one H100.", "rev-vdW-DF2 points that relax a cluster, with the search for lower states (first steps chosen on PET-MAD-S v1.6.0, corrected to them), in the DFT code, 2 runs (53 atoms): 24 to 41 s each on one H100.", "r²SCAN+rVV10 single points of a cluster lifted off its slab, with the search for lower states, in the DFT code, 2 runs (5 atoms): 11 to 16 s each on one H100."]}